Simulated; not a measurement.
{"formula": "KGdSiSe4", "space_group": "P2_1", "property": "band gap", "method": {"name": "HSE06, without phonons or spin–orbit coupling", "program": "dft", "known_error": "In our tests on 150 semiconductors to which it gave 1 to 4 eV, HSE06 missed the measured gap by 0.3 eV on average, and was up to about 1 eV too narrow in ionic ones."}, "notes": ["HSE06 with spin–orbit coupling isn't set up here for magnets.", "Coordinates of k are in the reciprocal axes of the conventional cell.", "The remaining notes are on the crystal's structure and ground state.", "r²SCAN+rVV10 can choose the wrong magnetic order, or give one to a crystal that really has none."], "caution": "The crystal's structure or ground state is in some doubt; see the notes after the results.", "structure": {"cell": {"a": 6.667, "b": 6.923, "c": 8.813, "beta": 107.99}, "sites": [["K", "2a", 0.2427, 0, 0.4376], ["Gd", "2a", 0.2689, 0.0116, 0.9478], ["Si", "2a", 0.2826, 0.4757, 0.1798], ["Se", "2a", 0.0783, 0.4225, 0.9249], ["Se", "2a", 0.0857, 0.4749, 0.345], ["Se", "2a", 0.47, 0.738, 0.7708], ["Se", "2a", 0.4855, 0.746, 0.2126]], "relaxed_in": "r²SCAN+rVV10", "starting_structure": "a guess, made by putting other elements into another crystal's structure, and relaxing or resizing it with learned potentials"}, "values": {"band_gap_eV": 3.07, "gap_type": "indirect", "valence_top_at": "Γ", "conduction_bottom_at": "zone-boundary point k = (0.5, 0, 0)", "least_direct_gap_eV": 3.16, "least_direct_gap_at": "zone-boundary point k = (0.5, 0, −0.5)", "band_gap_with_spin_orbit_eV": null}, "ground_state": {"method": "r²SCAN+rVV10", "program": "dft", "energy_above_hull_meV_per_atom": 0, "band_gap_eV": 2.44, "magnetic_order": "antiferromagnetic", "kind_of_order_is_decided_in_this_method": false}, "notes_on_the_results": {"notes": ["The remaining notes are on the crystal's structure and ground state.", "The magnetic order is undecided, since the lowest states are too close to rank with confidence."]}, "run_times": {"this_property": ["HSE06 single point with band energies (14 atoms, 3×3×3 k-mesh, bands at 8 k-points, spin-polarised): 2.8 min on 16 vCPUs (Intel Xeon)."]}}